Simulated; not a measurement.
{"series": "Wet etching by OH⁻, with 3 further water molecules: Si(SiH₃)–H, with H or OH on the centre", "what_changes": "the number of OH groups on the centre", "about": "These values are gathered from the members' own records, and the series may have further members that aren't given here. A pair of members is compared in the methods that have both. The methods disagree on it if two put it in opposite orders, each by more than any stated margin, and it's otherwise too close to tell if one is within that margin. Signs are counted likewise. A percentage is null where the mean size is within the margin. Agreement between methods doesn't show that they're right.", "quantities": [{"quantity": "the free-energy barrier at 25 °C, in kJ/mol, as the largest rise from the separate reactants, their complex or an intermediate", "methods_and_checks": ["Each cluster is a free molecule, whose name gives the bond that breaks after a dash, or as atoms 1 and 2 of its SMILES, and one step's rate isn't a film's etch rate. The functionals' values are def2-TZVPD single points by PySCF 2.15.1, in SMD water unless another continuum is named, on B3LYP-D4's structures, which a learned potential proposed, and with B3LYP-D4's vibrations. Any CCSD(T) is Psi4 1.11's DLPNO, with MP2's correction to the basis limit and ωB97M-V's solvation. The separate reactants are the cluster alone, and the etchant with its waters, each at 1 mol/L but for water, which is pure. Every method's barrier is along the path whose top is the lowest found by ωB97M-V, though it may start from a minimum beside that path, and every method's highest free energy is on that same path, which needn't be the lowest by the other methods. These calculations missed their check against measurements. ωB97M-V's barriers are 13 kJ/mol (17%) off on average for molecules in water, and order 49 of 53 clearly different pairs rightly, but its differences are about as far off as the measured ones are large. Against films' etch rates it's 27 kJ/mol (30%) off for Si, Ge and their compounds, and 44 (54%) too low for metals' oxides. It orders only 24 of 35 clear pairs of films rightly, and wrongly makes nitride faster than silica in dilute HF, and Ge slower than Si in H₂O₂.", "Water's own path also runs in such a bath, so a barrier above water's doesn't mean that this etchant slows the step."], "members": [{"member": "SiH₂(SiH₃)–H", "note": "Associative.", "ωB97M-V": 64.9, "PBE0-D3(BJ)": 63.3, "r²SCAN-D4": 61.2, "LC-ωPBE-D3(BJ)": 72.2, "CCSD(T)": 73.8, "ωB97M-V in C-PCM": 62.9}, {"member": "SiH(SiH₃)(OH)–H", "note": "Associative.", "ωB97M-V": 51.5, "PBE0-D3(BJ)": 53.6, "r²SCAN-D4": 53.6, "LC-ωPBE-D3(BJ)": 54.1, "CCSD(T)": 60.6, "ωB97M-V in C-PCM": 51.0}, {"member": "Si(SiH₃)(OH)₂–H", "note": "Associative.", "ωB97M-V": 42.2, "PBE0-D3(BJ)": 49.1, "r²SCAN-D4": 44.5, "LC-ωPBE-D3(BJ)": 45.5, "CCSD(T)": 47.4, "ωB97M-V in C-PCM": 39.0}], "agreement": {"margin": 4.0, "all methods": {"on_each_member's_sign": {"agree": 3, "disagree": 0}, "on_each_pair's_order": {"agree": 3, "disagree": 0}}, "PBE0-D3(BJ) against ωB97M-V": {"on_each_member's_sign": {"agree": 3, "disagree": 0}, "on_each_pair's_order": {"agree": 3, "disagree": 0}, "mean_difference": 2.47, "mean_absolute_difference_as_percent_of_the_mean_size": 6.7, "mean_absolute_difference_in_changes_between_members_as_percent_of_their_mean_size": 37.4}, "r²SCAN-D4 against ωB97M-V": {"on_each_member's_sign": {"agree": 3, "disagree": 0}, "on_each_pair's_order": {"agree": 3, "disagree": 0}, "mean_difference": 0.233, "mean_absolute_difference_as_percent_of_the_mean_size": 5.1, "mean_absolute_difference_in_changes_between_members_as_percent_of_their_mean_size": 26.4}, "LC-ωPBE-D3(BJ) against ωB97M-V": {"on_each_member's_sign": {"agree": 3, "disagree": 0}, "on_each_pair's_order": {"agree": 3, "disagree": 0}, "mean_difference": 4.4, "mean_absolute_difference_as_percent_of_the_mean_size": 8.3, "mean_absolute_difference_in_changes_between_members_as_percent_of_their_mean_size": 20.7}, "CCSD(T) against ωB97M-V": {"on_each_member's_sign": {"agree": 3, "disagree": 0}, "on_each_pair's_order": {"agree": 3, "disagree": 0}, "mean_difference": 7.73, "mean_absolute_difference_as_percent_of_the_mean_size": 14.6, "mean_absolute_difference_in_changes_between_members_as_percent_of_their_mean_size": 17.2}, "ωB97M-V in C-PCM against ωB97M-V": {"on_each_member's_sign": {"agree": 3, "disagree": 0}, "on_each_pair's_order": {"agree": 3, "disagree": 0}, "mean_difference": -1.9, "mean_absolute_difference_as_percent_of_the_mean_size": 3.6, "mean_absolute_difference_in_changes_between_members_as_percent_of_their_mean_size": 11.9}}}, {"quantity": "the path's highest free energy above the separate reactants at 25 °C, in kJ/mol", "methods_and_checks": ["Each cluster is a free molecule, whose name gives the bond that breaks after a dash, or as atoms 1 and 2 of its SMILES, and one step's rate isn't a film's etch rate. The functionals' values are def2-TZVPD single points by PySCF 2.15.1, in SMD water unless another continuum is named, on B3LYP-D4's structures, which a learned potential proposed, and with B3LYP-D4's vibrations. Any CCSD(T) is Psi4 1.11's DLPNO, with MP2's correction to the basis limit and ωB97M-V's solvation. The separate reactants are the cluster alone, and the etchant with its waters, each at 1 mol/L but for water, which is pure. Every method's barrier is along the path whose top is the lowest found by ωB97M-V, though it may start from a minimum beside that path, and every method's highest free energy is on that same path, which needn't be the lowest by the other methods. These calculations missed their check against measurements. ωB97M-V's barriers are 13 kJ/mol (17%) off on average for molecules in water, and order 49 of 53 clearly different pairs rightly, but its differences are about as far off as the measured ones are large. Against films' etch rates it's 27 kJ/mol (30%) off for Si, Ge and their compounds, and 44 (54%) too low for metals' oxides. It orders only 24 of 35 clear pairs of films rightly, and wrongly makes nitride faster than silica in dilute HF, and Ge slower than Si in H₂O₂.", "Water's own path also runs in such a bath, so a barrier above water's doesn't mean that this etchant slows the step."], "members": [{"member": "SiH₂(SiH₃)–H", "ωB97M-V": 64.9, "PBE0-D3(BJ)": 63.3, "r²SCAN-D4": 61.2, "LC-ωPBE-D3(BJ)": 72.2, "CCSD(T)": 73.8, "ωB97M-V in C-PCM": 62.9}, {"member": "SiH(SiH₃)(OH)–H", "ωB97M-V": 38.9, "PBE0-D3(BJ)": 40.1, "r²SCAN-D4": 34.2, "LC-ωPBE-D3(BJ)": 47.6, "CCSD(T)": 46.4, "ωB97M-V in C-PCM": 34.1}, {"member": "Si(SiH₃)(OH)₂–H", "ωB97M-V": 32.3, "PBE0-D3(BJ)": 35.5, "r²SCAN-D4": 25.8, "LC-ωPBE-D3(BJ)": 41.5, "CCSD(T)": 38.5, "ωB97M-V in C-PCM": 26.2}], "agreement": {"margin": 4.0, "all methods": {"on_each_member's_sign": {"agree": 3, "disagree": 0}, "on_each_pair's_order": {"agree": 3, "disagree": 0}}, "PBE0-D3(BJ) against ωB97M-V": {"on_each_member's_sign": {"agree": 3, "disagree": 0}, "on_each_pair's_order": {"agree": 3, "disagree": 0}, "mean_difference": 0.933, "mean_absolute_difference_as_percent_of_the_mean_size": 4.4, "mean_absolute_difference_in_changes_between_members_as_percent_of_their_mean_size": 14.7}, "r²SCAN-D4 against ωB97M-V": {"on_each_member's_sign": {"agree": 3, "disagree": 0}, "on_each_pair's_order": {"agree": 3, "disagree": 0}, "mean_difference": -4.97, "mean_absolute_difference_as_percent_of_the_mean_size": 10.9, "mean_absolute_difference_in_changes_between_members_as_percent_of_their_mean_size": 8.6}, "LC-ωPBE-D3(BJ) against ωB97M-V": {"on_each_member's_sign": {"agree": 3, "disagree": 0}, "on_each_pair's_order": {"agree": 3, "disagree": 0}, "mean_difference": 8.4, "mean_absolute_difference_as_percent_of_the_mean_size": 18.5, "mean_absolute_difference_in_changes_between_members_as_percent_of_their_mean_size": 5.8}, "CCSD(T) against ωB97M-V": {"on_each_member's_sign": {"agree": 3, "disagree": 0}, "on_each_pair's_order": {"agree": 3, "disagree": 0}, "mean_difference": 7.53, "mean_absolute_difference_as_percent_of_the_mean_size": 16.6, "mean_absolute_difference_in_changes_between_members_as_percent_of_their_mean_size": 8.3}, "ωB97M-V in C-PCM against ωB97M-V": {"on_each_member's_sign": {"agree": 3, "disagree": 0}, "on_each_pair's_order": {"agree": 3, "disagree": 0}, "mean_difference": -4.3, "mean_absolute_difference_as_percent_of_the_mean_size": 9.5, "mean_absolute_difference_in_changes_between_members_as_percent_of_their_mean_size": 12.6}}}]}